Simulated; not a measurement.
{"material": "P6₄22 TaSi₂(10-10) on P4/nmm Bi₂OS₂(001)", "family": "metals on semiconductors and insulators", "design": {"substrate": "Bi2OS2", "film": "TaSi2", "fit": 1}, "method": "One abrupt interface between two stoichiometric slabs in vacuum, at 0 K, with the film strained to the substrate. Indices are on the axes of each space group's standard setting. Each crystal was relaxed beforehand in r²SCAN+rVV10 in VASP. The learned potential PET-MAD ranked its faces and endings, and with D3 chose the arrangement, and but for magnetic metals and some other magnets set the film's thinning and inner displacements and each slab's far face, which DFT holds as they are. r²SCAN+rVV10 in our DFT code (PAW, 480 eV, dipole correction) relaxed up to 6 Å on each side of the interface, and the same atoms of each slab alone, for up to three pairs of endings. The values are those of the pair with the highest work of separation less the cost of its two cuts, which is the potential's less what the bare slabs gain in DFT. Band edges are those of the unstrained bulk crystals in HSE06, plus any spin–orbit shift, lined up by the atoms' potentials in each slab's middle, and followed to the interface along any field there. The spin–orbit shifts of Bi₂OS₂ are HSE06's own, on that build. They're how far the whole zone's edges move, against the mean potential, when the coupling is turned on.", "check_against_measurements": {"summary": "The barriers were compared with published measurements on 249 pairs, whatever face was measured and with a pair's two barriers related by its measured gap, and were 0.45 eV off for electrons and 0.53 for holes (root mean square), with the largest misses on wide gaps. Their differences between two substrates under one metal beat predicting none, though for electrons only narrowly without the gaps of over 5 eV, but those between two metals on one substrate didn't: they were 0.44 eV off against 0.38, though 70% of those measured at 0.2 eV or more had the right sign. The works were compared with those of 62 pairs, mostly from liquid drops on ceramics or glass and then raised by 28% (the median by which the solid metals' calculated surface energies exceed their liquids' measured surface tensions), and were 0.76 J/m² too high on average, most of all on nitrides, SiC and diamond, and their differences were worse than predicting none (1.04 against 0.54 J/m²). The dipole is unchecked. Where two metals' barriers were calculated to differ by 0.65 eV or more, the measured difference was typically a third of that, so a ranking of metals is the calculation's, and may not hold in real contacts. The 25 electron barriers that were calculated at 0.6 eV or less, with 1.5 eV or more for holes, were 0.5 eV too low on average. About a fifth of the library was added after this comparison: most of its magnets, ordered alloys and semimetals, every crystal of over 24 atoms, and those with Pr, Nd or a noble gas. Eleven electron barriers with those metals, seven of them Cr's, were then 0.77 eV off, or 0.43 without Cr on BN, which was 2.2 eV too low. Three more were stopped unfinished.", "properties": {"electron barrier": {"bar": "missed, with an error in a change of substrate of 0.63 eV, against a bar of 0.40 and 1.31 for predicting no change", "least_change_taken_as_resolved": "0.65 eV"}, "hole barrier": {"bar": "missed, with an error in a change of substrate of 0.80 eV, against a bar of 0.40 and 1.71 for predicting no change", "least_change_taken_as_resolved": "0.8 eV"}}, "failed": {"a barrier's change between two metals on one substrate": "an error of 0.44 eV, against a bar of 0.40 and 0.38 for predicting no change", "work of separation": "an error in a change of 1.04 J/m², against a bar of 0.45 and 0.54 for predicting no change"}}, "known_limit": "Against measurements of liquid metals on crystals with a gap, this method's works of separation did worse than predicting no change. They are those of ideal, clean faces, and can be many times the measured ones, above all on diamond, SiC and nitrides.", "warnings": ["Nothing tests how far the two crystals would react in time, or whether this interface could be grown. Other faces, endings or oxygen contents can give very different values."], "caution": "Some of these results are doubtful; see the notes after them.", "substrate": {"formula": "Bi2OS2", "space_group": "P4/nmm", "lattice_lengths_A": [3.951, 3.951, 13.92], "face": "(001)", "cells_in_the_ending": 1, "outer_planes_before_relaxing": "S, Bi at 0.4 Å, S at 2.9 Å", "on_the_relaxed_bare_face": "each element's outermost atom lies at a depth of 0.0 Å for S, 0.3 Å for Bi and 5.4 Å for O", "hse06_gap_eV": 0.66, "r2scan_rvv10_gap_without_spin_orbit_coupling_eV": 1.16, "spin_orbit_coupling_included": true, "bare_ionisation_energy_eV": 5.43, "bare_electron_affinity_eV": 4.77}, "film": {"formula": "TaSi2", "space_group": "P6_422", "lattice_lengths_A": [4.767, 4.767, 6.553], "face": "(10-10)", "cells_in_the_ending": 1, "outer_planes_before_relaxing": "Ta, Si₂ at 0.7 Å, Si at 1.3 Å, Ta₂ at 2.1 Å", "on_the_relaxed_bare_face": "each element's outermost atom lies at a depth of 0.0 Å for Ta and 0.3 Å for Si", "note": "The lattice lengths are the unstrained crystal's, and the bare levels the strained film's.", "bare_work_function_eV": 3.9}, "fit": "3 cells of TaSi₂(10-10) on 6 of Bi₂OS₂(001), with [1-21-3] along [100], in 93.7 Å² and 201 atoms; the film is strained by +2.8% and −2.8% in the plane and +0.2% along its normal", "values": {"electron_barrier_eV": null, "hole_barrier_eV": null, "work_of_separation_J_per_m2": 1.36, "shortest_distance_across_A": 2.23, "interface_dipole_eV": null}, "standard_errors": {"electron_barrier_eV": null, "hole_barrier_eV": null, "interface_dipole_eV": null}, "definitions": {"electron_barrier_eV": "The substrate's conduction edge less the Fermi level.", "hole_barrier_eV": "The Fermi level less the substrate's valence edge.", "work_of_separation_J_per_m2": "The energy to part the interface into two relaxed slabs, with the film still strained.", "shortest_distance_across_A": "The shortest distance between an atom of the substrate and one of the film.", "interface_dipole_eV": "How far joining raises the film's levels against the substrate's, from where a common vacuum level puts them.", "standard_errors": "Rough allowances for tied endings, a field in a slab, charge in r²SCAN's bands or a semimetal's gap on the k-mesh. They aren't statistical, and leave out the method's own error."}, "search": ["the learned potential PET-MAD, with D3's dispersion, relaxed 32 placings of 2 pairs of endings, and has a work of separation of 1.36 J/m² for this one", "Bi₂OS₂ ends, before relaxing and in one cell of its face, in S, Bi at 0.4 Å, S at 2.9 Å", "TaSi₂ ends, before relaxing and in one cell of its face, in Ta, Si₂ at 0.7 Å, Si at 1.3 Å, Ta₂ at 2.1 Å", "TaSi₂ is chiral, and the search may have laid it in either hand"], "other_endings": null, "bonding": "shortest distance across 2.23 Å (Si–S, the film's atom first); contacts within 1.17 times their covalent radii and 0.7 Å of both atoms' shortest: Si–S 1.1 per nm² at 2.23 Å, Ta–S 5.3 per nm² at 2.42–2.56 Å", "structure": {"cell_A": [[7.902, 0.0, 0.0], [0.0, 11.852, 0.0], [0.0, 0.0, 51.84]], "symbols": "S Bi S Bi O O Bi S Bi S S Bi S Bi O O Bi S Bi S S Bi S Bi O O Bi S Bi S S Bi S Bi O O Bi S Bi S S Bi S Bi O O Bi S Bi S S Bi S Bi O O Bi S Bi S S Bi S Bi O O Bi S Bi S S Bi S Bi O O Bi S Bi S S Bi S Bi O O Bi S Bi S S Bi S Bi O O Bi S Bi S S Bi S Bi O O Bi S Bi S S Bi S Bi O O Bi S Bi S Si Si Si Ta Ta Si Si Si Ta Si Si Si Ta Ta Si Si Si Ta Si Si Si Ta Ta Si Si Si Ta Si Si Si Ta Ta Si Si Si Ta Si Si Si Ta Ta Si Si Si Ta Si Si Si Ta Ta Si Si Si Ta Si Si Si Ta Ta Si Si Si Ta Si Si Si Ta Ta Si Si Si Ta Si Si Si Ta Ta Si Si Si Ta", "substrate_atoms": 120, "positions_from_the_learned_potential_A": [[0.0, 1.98, 6.72], [1.97, 0.0, 7.06], [1.98, 0.0, 9.54], [0.0, 1.98, 10.88], [0.0, 0.0, 12.13], [1.98, 1.98, 12.13], [1.98, 0.0, 13.39], [0.0, 1.98, 14.74], [0.0, 1.98, 17.24], [1.98, 0.0, 17.61], [0.0, 1.98, 20.58], [1.98, 0.0, 20.94], [1.98, 0.0, 23.45], [0.0, 1.98, 24.8], [0.0, 0.0, 26.05], [1.98, 1.98, 26.05], [1.98, 0.0, 27.31], [7.89, 1.97, 28.67], [0.08, 1.6, 31.19], [1.96, 11.33, 31.93], [0.0, 5.93, 6.72], [1.97, 3.95, 7.06], [1.98, 3.95, 9.54], [0.0, 5.93, 10.88], [0.0, 3.95, 12.13], [1.98, 5.93, 12.13], [1.98, 3.95, 13.39], [0.0, 5.93, 14.74], [0.0, 5.93, 17.24], [1.98, 3.95, 17.61], [0.0, 5.93, 20.58], [1.98, 3.95, 20.94], [1.98, 3.95, 23.45], [0.0, 5.93, 24.8], [0.0, 3.95, 26.05], [1.98, 5.93, 26.05], [1.98, 3.95, 27.31], [0.03, 5.89, 28.61], [7.72, 5.85, 31.11], [1.94, 4.35, 32.36], [0.0, 9.88, 6.72], [1.97, 7.9, 7.06], [1.98, 7.9, 9.54], [0.0, 9.88, 10.88], [0.0, 7.9, 12.13], [1.98, 9.88, 12.13], [1.98, 7.9, 13.39], [0.0, 9.88, 14.74], [0.0, 9.88, 17.24], [1.98, 7.9, 17.61], [0.0, 9.88, 20.58], [1.98, 7.9, 20.94], [1.98, 7.9, 23.45], [0.0, 9.88, 24.8], [0.0, 7.9, 26.05], [1.98, 9.88, 26.05], [1.98, 7.9, 27.31], [0.05, 9.88, 28.77], [7.49, 10.29, 31.28], [1.72, 7.78, 31.73], [3.95, 1.98, 6.72], [5.92, 0.0, 7.06], [5.93, 0.0, 9.54], [3.95, 1.98, 10.88], [3.95, 0.0, 12.13], [5.93, 1.98, 12.13], [5.93, 0.0, 13.39], [3.95, 1.98, 14.74], [3.95, 1.98, 17.24], [5.93, 0.0, 17.61], [3.95, 1.98, 20.58], [5.93, 0.0, 20.94], [5.93, 0.0, 23.45], [3.95, 1.98, 24.8], [3.95, 0.0, 26.05], [5.93, 1.98, 26.05], [5.93, 0.0, 27.31], [3.92, 1.95, 28.67], [3.36, 2.03, 31.13], [5.01, 0.07, 32.03], [3.95, 5.93, 6.72], [5.92, 3.95, 7.06], [5.93, 3.95, 9.54], [3.95, 5.93, 10.88], [3.95, 3.95, 12.13], [5.93, 5.93, 12.13], [5.93, 3.95, 13.39], [3.95, 5.93, 14.74], [3.95, 5.93, 17.24], [5.93, 3.95, 17.61], [3.95, 5.93, 20.58], [5.93, 3.95, 20.94], [5.93, 3.95, 23.45], [3.95, 5.93, 24.8], [3.95, 3.95, 26.05], [5.93, 5.93, 26.05], [5.93, 3.95, 27.31], [3.87, 5.89, 28.83], [3.96, 5.98, 31.4], [5.79, 3.66, 31.56], [3.95, 9.88, 6.72], [5.92, 7.9, 7.06], [5.93, 7.9, 9.54], [3.95, 9.88, 10.88], [3.95, 7.9, 12.13], [5.93, 9.88, 12.13], [5.93, 7.9, 13.39], [3.95, 9.88, 14.74], [3.95, 9.88, 17.24], [5.93, 7.9, 17.61], [3.95, 9.88, 20.58], [5.93, 7.9, 20.94], [5.93, 7.9, 23.45], [3.95, 9.88, 24.8], [3.95, 7.9, 26.05], [5.93, 9.88, 26.05], [5.93, 7.9, 27.31], [3.96, 9.91, 28.56], [3.86, 9.64, 31.06], [5.96, 7.85, 31.4], [4.29, 9.2, 45.12], [5.24, 5.9, 45.12], [0.81, 7.55, 44.79], [3.2, 7.19, 44.01], [6.33, 7.91, 44.01], [7.39, 5.57, 43.4], [4.98, 5.96, 42.57], [4.54, 9.14, 42.57], [6.07, 3.6, 41.99], [3.24, 7.29, 41.3], [6.27, 7.81, 41.3], [7.39, 5.58, 40.72], [4.55, 9.21, 39.93], [4.96, 5.9, 39.93], [6.08, 3.61, 39.25], [6.3, 7.91, 38.51], [3.2, 7.2, 38.51], [7.39, 5.58, 37.93], [4.57, 9.26, 37.2], [4.94, 5.86, 37.2], [0.8, 7.55, 36.67], [3.2, 7.22, 35.79], [6.28, 7.87, 35.83], [7.38, 5.59, 34.96], [4.94, 5.84, 34.47], [4.57, 9.3, 34.46], [6.03, 3.61, 33.96], [6.92, 1.3, 45.12], [7.87, 9.85, 45.12], [3.44, 11.5, 44.79], [5.83, 11.14, 44.01], [1.06, 0.01, 44.01], [2.12, 9.52, 43.4], [7.62, 9.91, 42.57], [7.17, 1.24, 42.57], [0.8, 7.55, 41.99], [5.88, 11.24, 41.3], [1.0, 11.76, 41.3], [2.12, 9.53, 40.72], [7.18, 1.3, 39.93], [7.6, 9.85, 39.93], [0.81, 7.55, 39.23], [1.04, 0.01, 38.52], [5.84, 11.15, 38.52], [2.12, 9.53, 37.92], [7.19, 1.38, 37.22], [7.58, 9.79, 37.22], [3.44, 11.51, 36.65], [5.89, 11.19, 35.86], [0.98, 11.83, 35.86], [2.11, 9.58, 35.1], [7.57, 9.76, 34.45], [7.22, 1.41, 34.45], [0.89, 7.6, 33.98], [1.66, 5.25, 45.12], [2.61, 1.95, 45.12], [6.08, 3.6, 44.79], [0.56, 3.24, 44.01], [3.69, 3.96, 44.01], [4.76, 1.62, 43.4], [2.35, 2.01, 42.57], [1.91, 5.19, 42.57], [3.44, 11.5, 41.99], [0.61, 3.34, 41.3], [3.64, 3.86, 41.3], [4.76, 1.63, 40.72], [1.91, 5.26, 39.93], [2.33, 1.95, 39.93], [3.44, 11.5, 39.24], [3.68, 3.96, 38.53], [0.57, 3.25, 38.53], [4.75, 1.63, 37.94], [1.94, 5.3, 37.22], [2.3, 1.89, 37.23], [6.08, 3.62, 36.69], [0.59, 3.29, 35.85], [3.67, 3.9, 35.86], [4.78, 1.62, 35.1], [2.33, 1.88, 34.54], [1.89, 5.21, 34.41], [3.45, 11.53, 33.92]], "relaxed_positions_A": [[0.0, 1.98, 6.72], [1.97, 0.0, 7.06], [1.98, 0.0, 9.54], [0.0, 1.98, 10.88], [0.0, 0.0, 12.13], [1.98, 1.98, 12.13], [1.98, 0.0, 13.39], [0.0, 1.98, 14.74], [0.0, 1.98, 17.24], [1.98, 0.0, 17.61], [0.0, 1.98, 20.58], [1.98, 0.0, 20.94], [1.98, 0.0, 23.45], [0.0, 1.98, 24.8], [0.0, 0.0, 26.05], [1.98, 1.98, 26.05], [1.98, 0.0, 27.31], [7.92, 1.98, 28.67], [0.14, 1.6, 31.19], [2.18, 11.25, 31.69], [0.0, 5.93, 6.72], [1.97, 3.95, 7.06], [1.98, 3.95, 9.54], [0.0, 5.93, 10.88], [0.0, 3.95, 12.13], [1.98, 5.93, 12.13], [1.98, 3.95, 13.39], [0.0, 5.93, 14.74], [0.0, 5.93, 17.24], [1.98, 3.95, 17.61], [0.0, 5.93, 20.58], [1.98, 3.95, 20.94], [1.98, 3.95, 23.45], [0.0, 5.93, 24.8], [0.0, 3.95, 26.05], [1.98, 5.93, 26.05], [1.98, 3.95, 27.31], [-0.03, 5.95, 28.57], [8.05, 5.64, 31.03], [2.32, 4.35, 32.49], [0.0, 9.88, 6.72], [1.97, 7.9, 7.06], [1.98, 7.9, 9.54], [0.0, 9.88, 10.88], [0.0, 7.9, 12.13], [1.98, 9.88, 12.13], [1.98, 7.9, 13.39], [0.0, 9.88, 14.74], [0.0, 9.88, 17.24], [1.98, 7.9, 17.61], [0.0, 9.88, 20.58], [1.98, 7.9, 20.94], [1.98, 7.9, 23.45], [0.0, 9.88, 24.8], [0.0, 7.9, 26.05], [1.98, 9.88, 26.05], [1.98, 7.9, 27.31], [-0.01, 9.89, 28.78], [7.63, 10.29, 31.29], [1.96, 7.72, 31.65], [3.95, 1.98, 6.72], [5.92, 0.0, 7.06], [5.93, 0.0, 9.54], [3.95, 1.98, 10.88], [3.95, 0.0, 12.13], [5.93, 1.98, 12.13], [5.93, 0.0, 13.39], [3.95, 1.98, 14.74], [3.95, 1.98, 17.24], [5.93, 0.0, 17.61], [3.95, 1.98, 20.58], [5.93, 0.0, 20.94], [5.93, 0.0, 23.45], [3.95, 1.98, 24.8], [3.95, 0.0, 26.05], [5.93, 1.98, 26.05], [5.93, 0.0, 27.31], [3.91, 1.92, 28.7], [3.41, 1.92, 31.19], [5.19, 0.05, 32.07], [3.95, 5.93, 6.72], [5.92, 3.95, 7.06], [5.93, 3.95, 9.54], [3.95, 5.93, 10.88], [3.95, 3.95, 12.13], [5.93, 5.93, 12.13], [5.93, 3.95, 13.39], [3.95, 5.93, 14.74], [3.95, 5.93, 17.24], [5.93, 3.95, 17.61], [3.95, 5.93, 20.58], [5.93, 3.95, 20.94], [5.93, 3.95, 23.45], [3.95, 5.93, 24.8], [3.95, 3.95, 26.05], [5.93, 5.93, 26.05], [5.93, 3.95, 27.31], [3.91, 5.91, 28.84], [4.17, 5.93, 31.44], [5.87, 3.66, 31.49], [3.95, 9.88, 6.72], [5.92, 7.9, 7.06], [5.93, 7.9, 9.54], [3.95, 9.88, 10.88], [3.95, 7.9, 12.13], [5.93, 9.88, 12.13], [5.93, 7.9, 13.39], [3.95, 9.88, 14.74], [3.95, 9.88, 17.24], [5.93, 7.9, 17.61], [3.95, 9.88, 20.58], [5.93, 7.9, 20.94], [5.93, 7.9, 23.45], [3.95, 9.88, 24.8], [3.95, 7.9, 26.05], [5.93, 9.88, 26.05], [5.93, 7.9, 27.31], [3.96, 9.86, 28.63], [4.16, 9.58, 31.16], [6.62, 7.6, 32.08], [4.27, 9.22, 45.16], [5.22, 5.92, 45.16], [0.79, 7.57, 44.82], [3.17, 7.21, 44.04], [6.3, 7.93, 44.04], [7.37, 5.59, 43.43], [4.96, 5.98, 42.61], [4.52, 9.16, 42.61], [6.05, 3.62, 42.03], [3.22, 7.31, 41.34], [6.25, 7.83, 41.34], [7.37, 5.6, 40.76], [4.53, 9.23, 39.96], [4.94, 5.92, 39.97], [6.06, 3.62, 39.26], [6.28, 7.93, 38.53], [3.19, 7.21, 38.53], [7.38, 5.6, 37.91], [4.55, 9.31, 37.21], [4.91, 5.83, 37.22], [0.79, 7.57, 36.6], [3.25, 7.29, 35.82], [6.23, 7.85, 35.87], [7.36, 5.6, 34.94], [4.88, 5.76, 34.48], [4.54, 9.34, 34.44], [6.05, 3.61, 33.9], [6.9, 1.31, 45.16], [7.85, 9.87, 45.16], [3.42, 11.52, 44.82], [5.81, 11.16, 44.04], [1.04, 0.03, 44.04], [2.1, 9.54, 43.43], [7.59, 9.93, 42.61], [7.15, 1.26, 42.61], [0.78, 7.57, 42.03], [5.85, 11.26, 41.34], [0.98, 11.78, 41.34], [2.1, 9.55, 40.76], [7.16, 1.32, 39.96], [7.58, 9.87, 39.97], [0.78, 7.57, 39.24], [1.01, 0.02, 38.53], [5.82, 11.16, 38.53], [2.1, 9.54, 37.92], [7.19, 1.4, 37.21], [7.54, 9.77, 37.21], [3.41, 11.52, 36.64], [5.85, 11.23, 35.86], [0.96, 11.8, 35.85], [2.08, 9.54, 34.97], [7.51, 9.78, 34.48], [7.33, 1.5, 34.41], [0.67, 7.64, 33.75], [1.64, 5.27, 45.16], [2.58, 1.97, 45.16], [6.06, 3.62, 44.82], [0.54, 3.26, 44.04], [3.67, 3.98, 44.04], [4.74, 1.64, 43.43], [2.33, 2.03, 42.61], [1.88, 5.21, 42.61], [3.42, 11.52, 42.03], [0.59, 3.36, 41.34], [3.62, 3.88, 41.34], [4.73, 1.65, 40.76], [1.89, 5.27, 39.96], [2.31, 1.96, 39.97], [3.42, 11.52, 39.25], [3.65, 3.97, 38.55], [0.55, 3.26, 38.54], [4.74, 1.65, 37.93], [1.94, 5.37, 37.24], [2.27, 1.87, 37.22], [6.07, 3.62, 36.66], [0.63, 3.39, 35.87], [3.61, 3.88, 35.9], [4.76, 1.66, 35.06], [2.24, 1.84, 34.46], [1.94, 5.41, 34.42], [3.45, 11.55, 33.88]], "largest_force_eV_per_A": 0.047}, "notes_on_the_results": {"warnings": ["The comparison with measurements had no search of the whole zone, and took every spin–orbit shift from r²SCAN, so it doesn't test how the edges of Bi₂OS₂ are found here."], "why_null": "Values of electron_barrier_eV, hole_barrier_eV, interface_dipole_eV and other_endings that aren't known to be sound are left out."}, "run_times": ["structure search with the learned potential PET-MAD and D3 (201 atoms): 259 s on 16 vCPUs (AMD EPYC).", "r²SCAN+rVV10 potentials and edges of a bulk crystal in our DFT code (10 atoms): 5 s on 16 vCPUs (AMD EPYC).", "HSE06 band edges of a bulk crystal in our DFT code (10 atoms): 9 s on 16 vCPUs (AMD EPYC).", "r²SCAN+rVV10 relaxation of a slab in our DFT code, 5 runs (81 to 201 atoms): 141 to 915 s each on 16 vCPUs (Intel Xeon).", "r²SCAN+rVV10 single point of a slab in our DFT code, 2 runs (201 atoms): 361 to 456 s each on 60 vCPUs (AMD EPYC, Intel Xeon).", "r²SCAN+rVV10 single point of a slab in our DFT code, 3 runs (81 to 120 atoms): 104 to 202 s each on 16 vCPUs (Intel Xeon).", "HSE06 band edges of Bi₂OS₂, at listed points and over the zone, in our DFT code (10 atoms): 23 s on 16 vCPUs (Intel Xeon).", "HSE06 band edges of Bi₂OS₂ over the zone, without and with spin–orbit coupling, each started from r²SCAN, in our DFT code (10 atoms): 63 s on 16 vCPUs (Intel Xeon)."]}